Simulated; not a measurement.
{"formula": "SrBi3Ru4O14", "space_group": "C2", "property": "magnetic ground state among collinear orders", "method": {"name": "r²SCAN", "program": "dft", "known_error": "On oxides and halides that come out as metals without a U in our tests, it told rightly whether a magnet has a net moment or is an antiferromagnet in 25 of 44, and gave moments to 32 of 38 that have no magnetic order. Its competing phases and elements may have used any of our builds. Put on one zero, their energies agreed within 0.13 meV per atom in nine of ten, but about one magnetic run in fifty ended in another state."}, "notes": ["The moments are spins alone, and a site's is that within a sphere whose radius is about 0.4 of its atom's shortest bond. That holds only a third to three quarters of a 4d or 5d ion's spin.", "A label such as Ru3 counts that element's sites, in the structure's order.", "The values with spin–orbit coupling rest on a further run, with no atom moved and the spins started along c. All the others leave it out.", "The polarisation is averaged over about 0.1 eV.", "Without a U, r²SCAN can turn an insulating oxide or halide with moments into a metal.", "The magnetic orders were compared without spin–orbit coupling, which is strong on Ru, and can change which is lowest.", "r²SCAN can give a metal moments that are too large, or that the real one lacks, and can choose the wrong order."], "caution": "Some of these results are doubtful; see the notes after them.", "values": {"magnetic_order": "ferrimagnetic", "kind_of_order_is_decided_in_this_method": true, "net_moment_μB_per_formula_unit": 0.67, "magnetisation_T": 0.028, "site_moments_μB": {"Ru3": 1.14, "Ru2": -0.95, "Ru1": -0.99, "O4": 0.04, "O7": 0.14, "O1": -0.12}, "spin_polarisation_at_fermi_level_percent": 14, "with_spin_orbit": {"sizes_of_spin_moments_μB": {"Ru": {"from": 0.93, "to": 1.11}}, "net_spin_moment_μB_per_formula_unit": 0.62}, "without_it_on_the_same_k_points": {"sizes_of_spin_moments_μB": {"Ru": {"from": 0.96, "to": 1.14}}, "net_spin_moment_μB_per_formula_unit": 0.64}, "list_of_orders": [{"order": "the ground state's order (spins opposed in 2/3 of the Ru–Ru pairs at 3.65 Å, 2/3 at 3.68 Å and 2/3 at 6.31 Å)", "energy_meV_per_magnetic_atom": -30}, {"order": "spins opposed in 2/3 of the Ru–Ru pairs at 3.65 Å, 2/3 at 3.68 Å and 1/3 at 6.31 Å", "energy_meV_per_magnetic_atom": -26}, {"order": "spins opposed in 1/3 of the Ru–Ru pairs at 3.65 Å, 2/3 at 3.68 Å and 1/3 at 6.31 Å", "energy_meV_per_magnetic_atom": -17.2}, {"order": "spins opposed in all of the Ru–Ru pairs at 3.65 Å, none at 3.68 Å and none at 6.31 Å", "energy_meV_per_magnetic_atom": 0}]}, "structure": {"cell": {"a": 12.665, "b": 7.347, "c": 7.313, "beta": 125.09}, "sites": [["Sr", "2a", 0, 0, 0], ["Bi", "2b", 0, 0.9782, 0.5], ["Bi", "4c", 0.2342, 0.2706, 0.9759], ["Ru", "2a", 0, 0.5033, 0], ["Ru", "2b", 0, 0.5026, 0.5], ["Ru", "4c", 0.2492, 0.7532, 0.4986], ["O", "4c", 0.0739, 0.4962, 0.8227], ["O", "4c", 0.1219, 0.7027, 0.5688], ["O", "4c", 0.127, 0.3087, 0.5794], ["O", "4c", 0.1295, 0.6956, 0.1805], ["O", "4c", 0.1305, 0.0057, 0.8705], ["O", "4c", 0.1298, 0.3091, 0.1771], ["O", "4c", 0.1733, 0.0024, 0.4317]], "relaxed_in": "r²SCAN", "starting_structure": "a guess, made by putting other elements into another crystal's structure, and relaxing or resizing it with learned potentials"}, "ground_state": {"method": "r²SCAN", "program": "dft", "energy_above_hull_meV_per_atom": 0}, "notes_on_the_results": {"notes": ["By their coarse meshes of k-points, the list's energies can be several meV off.", "The crystal's relaxation began in space group P1 with 22 atoms in the primitive cell, and ended within 0.03 Å of the higher symmetry of space group C2.", "Spins are opposed in all of the Ru1–Ru3 pairs at 3.66 Å and in all of the Ru2–Ru3 pairs at 3.66 Å.", "This is the lowest state found from ten collinear starts. The list's distances and energies, per Ru, are from rougher runs with fewer k-points, on the structure relaxed from parallel spins. With the two compared states relaxed and with the full k-points, this state lies 37 meV per Ru below the state that parallel spins led to. Some spins of a parallel start turned over by themselves, so there is no relaxed parallel state to compare with. The list leaves out further states, from −6.3 up.", "By our own fit to the orders' energies, the couplings compete. So a non-collinear order, which this search leaves out, may be lower."]}}